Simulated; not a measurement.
{"reaction": "Cu(iPr-amd) + H → Cu(CH3CH(CH3)NC(CH2)NCH(CH3)CH3) + H2", "what": "Abstraction in the gas: H takes H from C.", "abbreviations": {"iPr-amd": "N,N'-diisopropylacetamidinate, C8H17N2"}, "about": "One reaction of two uncharged molecules in the gas. The first is a precursor for atomic layer or chemical vapour deposition, a fragment of one or the product of its earlier exchanges, and the other a co-reactant, etchant, by-product or radical that it may meet. Such reactions run where doses overlap, and are only analogues of those on a surface. The reaction was listed by rule, so the same pair may react faster in another way, and its molecules may never have been made. Each is taken as a monomer, though some, such as BH3 and many of Al's, dimerise. Formulas show which atoms are joined, and no multiple bonds.", "method": {"program": "PySCF 2.15.1, in Gaussian basis sets with density fitting. Elements beyond Kr have scalar-relativistic core potentials, and lighter ones no relativity.", "search": "The learned potential OrbMol-v2 searched each molecule's shapes, conformers and spins. It sought the path from random guesses with the bonds half made, and by drawing the free molecules together, and followed each saddle down on both sides. Isomers of one complex are taken to interconvert freely.", "structures": "The lowest few forms of each molecule and the lowest path's saddles were relaxed in ωB97X-D3(BJ), in def2-TZVP with def2-SVP on C and H. So were that path's intermediates, and the reactants' complex and the deepest one where the potential binds them by over 34 kJ/mol, in one whole spin. That functional also gave the harmonic vibrations (by finite differences), the dipoles, the Mayer bond orders and the Hirshfeld charges, whose free atoms are spherical, spin-restricted Hartree–Fock ones.", "energies": "Single points on those structures in def2-TZVPD, with no counterpoise correction. ωB97M-V is the main method, and each molecule has the spin that is lowest in it. Open shells are unrestricted, and so is a singlet saddle, pair's complex or molecule with a partly filled d shell, where ωB97X-D3(BJ) finds that lower. Those states were tested for stability only in that functional, from which the others start. The d⁰ molecules of Cr, Ru and Os were tested too, unless a doubt says otherwise, but are taken as open shells only where all four functionals prefer that by 8 kJ/mol or more, since exact exchange favours it. Other singlet molecules are restricted and untested. r²SCAN has no exact exchange, and usually puts barriers too low. Spin–orbit coupling is left out, but for the levels of free O, OH and halogen atoms, which are from separate first-order PBE0 runs in our DFT code.", "thermal_terms": "Ideal gases at 1 bar, of rigid rotors with unscaled harmonic vibrations, each in one conformer. The entropy of modes under about 100 cm⁻¹ is damped by Grimme's formula. All the methods share these terms.", "rates": "Transition-state theory from the free reactants over each saddle, with Eckart's tunnelling. That is in series with their meeting, as hard spheres 5 Å across, and with the products' parting, by detailed balance with such a meeting (or for a single product, with its falling apart at kT/h). They're forward rates, in the limit of high pressure, with any complex in a steady state. An error of 10 kJ/mol changes one eightfold at 300 °C. The shared entropies' error can be tenfold too, and isn't in the spread."}, "known_errors": ["Against measurements on small molecules, ωB97M-V missed three of our five marks. Its reaction enthalpies are off by 7 kJ/mol on average (8%) in 27 cases with no transition metal, which passed, and by 20 (24%) in 14 with one, which missed. Its 16 rates of abstraction are off threefold on average, which passed. Its 12 other rates are off twentyfold, and their changes between like cases by 106%, which missed. The worst are its only two of transition metals: Ti(NMe2)4 with NH3 is ten million times too slow, for no known reason, and Fe(CO)4 with H2, which changes spin, 20,000 times too fast. Its 20 activation energies are off by 7 kJ/mol (42%), which missed. In that order CCSD(T), which lacks that Ti case, is off by 6%, 16%, elevenfold, eightfold and 21%. Four more cases have no calculated rate. Nearly all the rates are of silanes and germanes, and none is of Mo, W, Ru, Rh or Ir, nor of an exchange between centres, a silylation, an addition to an oxo or a transfer of O.", "In 47 random cases with a rate, most of them small, a separate search from other random starts gave one over ten times higher in 1 (2%), by 300,000 times, and over ten times lower in 2.", "DFT refines only the potential's lowest saddle for a stage, unless that fails. "], "molecules": {"Cu(iPr-amd)": {"spin": "singlet", "reacting_bonds": ["C–H 1.10 Å, order 0.94"], "charges_e": ["Cu +0.36", "C -0.11"], "dipole_D": 0.46, "symmetry_number": 2}, "H": {"spin": "doublet", "dipole_D": 0.0, "symmetry_number": 1}, "Cu(CH3CH(CH3)NC(CH2)NCH(CH3)CH3)": {"spin": "doublet", "charges_e": ["Cu +0.37"], "dipole_D": 0.56, "symmetry_number": 2}, "H2": {"spin": "singlet", "reacting_bonds": ["H–H 0.76 Å, order 1.00"], "dipole_D": 0.0, "symmetry_number": 2}}, "reaction_enthalpy_at_298_K_kJ_mol": {"ωB97M-V": -26.8, "PW6B95-D3(BJ)": -33.2, "PBE0-D3(BJ)": -27.0, "r²SCAN-D4": -51.4, "range": "24.6 kJ/mol, 71% of their mean size", "signs": "agree"}, "of_which_zero_point_kJ_mol": -9.9, "reaction_entropy_at_298_K_J_mol_K": 16.5, "ωB97M-V_reaction_free_energy_at_1_bar_kJ_mol": {"100 °C": -33.0, "200 °C": -35.0, "300 °C": -37.1, "400 °C": -39.3}, "paths": [{"whole_spin": "doublet", "tries": 212, "path": "The lowest found. A lower one may exist.", "stages": [{"saddle_between": "the reactants' complex and the products' complex, by descents on the potential, whose saddle is like this one", "imaginary_mode_cm-1": "1471i", "enthalpy_over_the_free_reactants_at_298_K_kJ_mol": {"ωB97M-V": 30.8, "PW6B95-D3(BJ)": 20.9, "PBE0-D3(BJ)": 16.9, "r²SCAN-D4": -1.6, "range": "32.4 kJ/mol, 185% of their mean size", "signs": "too near zero to tell"}, "of_which_zero_point_kJ_mol": -6.5, "entropy_at_298_K_J_mol_K": -93.7, "parting": ["C–H 1.34 Å, order 0.49"], "forming": ["H–H 0.95 Å, order 0.51"], "charge_on_the_first_reactants_atoms_e": 0.01, "spin_on_them": 0.57, "structure_Å": "Cu 0.00 0.00 0.00; C -3.15 -1.11 -2.01; H -3.06 -2.05 -2.56; H -4.06 -1.43 -1.08; H -3.67 -0.33 -2.58; C -1.94 -0.68 -1.26; N -1.09 -1.55 -0.72; C -1.18 -2.99 -0.88; H -2.24 -3.30 -0.95; C -0.45 -3.45 -2.15; H -0.88 -2.98 -3.05; H -0.50 -4.54 -2.27; H 0.61 -3.15 -2.10; C -0.59 -3.66 0.36; H -1.13 -3.34 1.26; H -0.63 -4.75 0.29; H 0.47 -3.36 0.48; N -1.63 0.60 -1.05; C -2.46 1.72 -1.44; H -2.91 1.55 -2.43; C -3.60 1.95 -0.43; H -4.22 2.82 -0.71; H -3.18 2.12 0.57; H -4.26 1.07 -0.37; C -1.57 2.96 -1.54; H -2.16 3.85 -1.85; H -1.11 3.17 -0.57; H -0.77 2.80 -2.28; H -4.70 -1.66 -0.42"}]}], "rates": {"°C": [100, 200, 300, 400], "log10_rate_constant_cm3_per_molecule_and_s": {"ωB97M-V": [-15.0, -14.1, -13.5, -13.1], "PW6B95-D3(BJ)": [-13.6, -13.1, -12.6, -12.3], "PBE0-D3(BJ)": [-13.1, -12.6, -12.3, -12.0], "r²SCAN-D4": [-10.9, -10.9, -10.8, -10.7], "range": [4.1, 3.2, 2.7, 2.4]}, "ωB97M-V_log10_chance_per_collision": [-6.3, -5.5, -5.0, -4.5], "ωB97M-V_limited_at_300_°C_by": "a saddle", "ωB97M-V_tunnelling_factor_at_the_highest_saddle": [4.5, 2.5, 1.9, 1.6]}, "run_times": ["search over shapes, conformers and spins, with the learned potential OrbMol-v2, 2 runs (27 to 28 atoms): 110 to 116 s each on 16 vCPUs (AMD EPYC).", "ωB97X-D3(BJ) relaxations and vibrations, and single points in four functionals, in PySCF, 2 runs (27 to 28 atoms): 2,602 to 4,767 s each on 16 vCPUs (AMD EPYC).", "ωB97X-D3(BJ) relaxations and vibrations, and single points in four functionals, in PySCF, 2 runs (1 to 2 atoms): 3 to 8 s each on 4 vCPUs (AMD EPYC).", "search over shapes, conformers and spins, with the learned potential OrbMol-v2 (2 atoms): 12 s on 4 vCPUs (Intel Xeon).", "search for a reaction's path, with the learned potential OrbMol-v2, 2 runs (29 atoms): 741 to 1,019 s each on 16 vCPUs (AMD EPYC).", "ωB97X-D3(BJ) saddle search and vibrations, and single points in four functionals, in PySCF (29 atoms): 3,508 s on 16 vCPUs (Intel Xeon)."]}